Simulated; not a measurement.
{"series": "Ordered monolayers: R–SH → RS* + H*; bare α-Al₂O₃(1-102); 2.74 molecules per nm²", "what_changes": "the tail", "about": "These values are gathered from the members' own records, and the series may have further members that aren't given here. A pair of members is compared in the methods that have both. The methods disagree on it if two put it in opposite orders, each by more than any stated margin, and it's otherwise too close to tell if one is within that margin. Signs are counted likewise. A percentage is null where the mean size is within the margin. Agreement between methods doesn't show that they're right.", "quantities": [{"quantity": "the energy of the equation, per molecule, in eV", "methods_and_checks": ["Plane-wave PAW DFT in VASP 6.6.1, at 0 K with no vibrations. rev-vdW-DF2 relaxed the structures, and r²SCAN+rVV10, optB88-vdW and BEEF-vdW are single points on those. These calculations missed our marks against measured monolayers, as their changes of work function are off by 69 to 87%, mostly too negative, and their energies are unchecked. A second, harder search of 55 random layers found a packing over 0.1 eV lower for 3 of them, by up to 0.3 eV (16%). It moved their changes of work function, which depend strongly on the packing, by about 0.14 eV (12%) on average, and by up to 1.6 eV."], "members": [{"member": "R = phenyl", "rev-vdW-DF2": -1.84, "r²SCAN+rVV10": -2.0, "optB88-vdW": -2.02, "BEEF-vdW": -1.33}, {"member": "R = octyl", "rev-vdW-DF2": -1.93, "r²SCAN+rVV10": -2.04, "optB88-vdW": -2.23, "BEEF-vdW": -1.52}, {"member": "R = 1H,1H,2H,2H-perfluorodecyl", "rev-vdW-DF2": -2.15, "r²SCAN+rVV10": -2.46, "optB88-vdW": -2.7, "BEEF-vdW": -1.94}, {"member": "R = dodecyl", "rev-vdW-DF2": -2.23, "r²SCAN+rVV10": -2.31, "optB88-vdW": -2.65, "BEEF-vdW": -1.79}, {"member": "R = octadecyl", "rev-vdW-DF2": -2.78, "r²SCAN+rVV10": -2.9, "optB88-vdW": -3.41, "BEEF-vdW": -2.14}], "agreement": {"margin": 0.1, "all methods": {"on_each_member's_sign": {"agree": 5, "disagree": 0}, "on_each_pair's_order": {"agree": 8, "disagree": 0, "too_close_to_tell": 2}}, "r²SCAN+rVV10 against rev-vdW-DF2": {"on_each_member's_sign": {"agree": 5, "disagree": 0}, "on_each_pair's_order": {"agree": 8, "disagree": 0, "too_close_to_tell": 2}, "mean_difference": -0.156, "mean_absolute_difference_as_percent_of_the_mean_size": 7.1, "mean_absolute_difference_in_changes_between_members_as_percent_of_their_mean_size": 23.4}, "optB88-vdW against rev-vdW-DF2": {"on_each_member's_sign": {"agree": 5, "disagree": 0}, "on_each_pair's_order": {"agree": 8, "disagree": 0, "too_close_to_tell": 2}, "mean_difference": -0.416, "mean_absolute_difference_as_percent_of_the_mean_size": 19.0, "mean_absolute_difference_in_changes_between_members_as_percent_of_their_mean_size": 52.8}, "BEEF-vdW against rev-vdW-DF2": {"on_each_member's_sign": {"agree": 5, "disagree": 0}, "on_each_pair's_order": {"agree": 8, "disagree": 0, "too_close_to_tell": 2}, "mean_difference": 0.442, "mean_absolute_difference_as_percent_of_the_mean_size": 20.2, "mean_absolute_difference_in_changes_between_members_as_percent_of_their_mean_size": 44.0}}}, {"quantity": "the change of work function, in eV", "methods_and_checks": ["Plane-wave PAW DFT in VASP 6.6.1, at 0 K with no vibrations. rev-vdW-DF2 relaxed the structures, and r²SCAN+rVV10, optB88-vdW and BEEF-vdW are single points on those. These calculations missed our marks against measured monolayers, as their changes of work function are off by 69 to 87%, mostly too negative, and their energies are unchecked. A second, harder search of 55 random layers found a packing over 0.1 eV lower for 3 of them, by up to 0.3 eV (16%). It moved their changes of work function, which depend strongly on the packing, by about 0.14 eV (12%) on average, and by up to 1.6 eV."], "members": [{"member": "R = phenyl", "rev-vdW-DF2": 0.0, "r²SCAN+rVV10": 0.06, "optB88-vdW": 0.01, "BEEF-vdW": 0.08}, {"member": "R = octyl", "rev-vdW-DF2": 0.01, "r²SCAN+rVV10": 0.07, "optB88-vdW": 0.02, "BEEF-vdW": 0.08}, {"member": "R = 1H,1H,2H,2H-perfluorodecyl", "rev-vdW-DF2": 0.53, "r²SCAN+rVV10": 0.6, "optB88-vdW": 0.54, "BEEF-vdW": 0.6}, {"member": "R = dodecyl", "rev-vdW-DF2": 0.16, "r²SCAN+rVV10": 0.24, "optB88-vdW": 0.17, "BEEF-vdW": 0.24}, {"member": "R = octadecyl", "rev-vdW-DF2": 0.13, "r²SCAN+rVV10": 0.2, "optB88-vdW": 0.14, "BEEF-vdW": 0.2}], "agreement": {"margin": 0.3, "all methods": {"on_each_member's_sign": {"agree": 1, "disagree": 0, "too_close_to_tell": 4}, "on_each_pair's_order": {"agree": 4, "disagree": 0, "too_close_to_tell": 6}}, "r²SCAN+rVV10 against rev-vdW-DF2": {"on_each_member's_sign": {"agree": 1, "disagree": 0, "too_close_to_tell": 4}, "on_each_pair's_order": {"agree": 4, "disagree": 0, "too_close_to_tell": 6}, "mean_difference": 0.068, "mean_absolute_difference_as_percent_of_the_mean_size": null, "mean_absolute_difference_in_changes_between_members_as_percent_of_their_mean_size": null}, "optB88-vdW against rev-vdW-DF2": {"on_each_member's_sign": {"agree": 1, "disagree": 0, "too_close_to_tell": 4}, "on_each_pair's_order": {"agree": 4, "disagree": 0, "too_close_to_tell": 6}, "mean_difference": 0.01, "mean_absolute_difference_as_percent_of_the_mean_size": null, "mean_absolute_difference_in_changes_between_members_as_percent_of_their_mean_size": null}, "BEEF-vdW against rev-vdW-DF2": {"on_each_member's_sign": {"agree": 1, "disagree": 0, "too_close_to_tell": 4}, "on_each_pair's_order": {"agree": 4, "disagree": 0, "too_close_to_tell": 6}, "mean_difference": 0.074, "mean_absolute_difference_as_percent_of_the_mean_size": null, "mean_absolute_difference_in_changes_between_members_as_percent_of_their_mean_size": null}}}]}